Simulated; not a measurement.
{"material": "Immm CsO(011) on Pm-3m SrTiO₃(110)", "family": "junctions of semiconductors and insulators", "design": {"substrate": "SrTiO3", "film": "CsO", "fit": 1}, "method": "One abrupt interface between two stoichiometric slabs in vacuum, at 0 K, with the film strained to the substrate. Indices are on the axes of each space group's standard setting. Each crystal was relaxed beforehand in r²SCAN+rVV10 in VASP. The learned potential PET-MAD ranked its faces and endings, and with D3 chose the arrangement, and but for magnetic metals and some other magnets set the film's thinning and inner displacements and each slab's far face, which DFT holds as they are. r²SCAN+rVV10 in our DFT code (PAW, 480 eV, dipole correction) relaxed up to 6 Å on each side of the interface, and the same atoms of each slab alone, for up to three pairs of endings. The values are those of the pair with the highest work of separation less the cost of its two cuts, which is the potential's less what the bare slabs gain in DFT. Band edges are those of the unstrained bulk crystals in HSE06, plus any spin–orbit shift from r²SCAN in VASP, lined up by the atoms' potentials in each slab's middle, and followed to the interface along any field there.", "check_against_measurements": {"summary": "The valence offsets were compared with published measurements on 103 pairs, whatever face was measured, and the conduction offsets on 40, many of them derived from measured gaps. They were 0.91 and 0.93 eV off (root mean square). Half of the valence offsets were within 0.38 eV, but 19 missed by over 1 eV, and the worst by 3.9 eV. Sorted afterwards, those with a face that is said to be made neutral by a partly filled plane, or with a warning of a field, did no better than predicting no change, and those with a gap of over 6 eV were about 1.2 eV off. The work and the dipole are unchecked. About a fifth of the library was added after this comparison: most of its magnets, ordered alloys and semimetals, every crystal of over 24 atoms, and those with Pr, Nd or a noble gas.", "properties": {"valence offset": {"bar": "missed, with a mean error in a change of 0.92 eV, against a bar of 0.35 and 1.76 for predicting no change", "least_change_taken_as_resolved": "0.95 eV"}, "conduction offset": {"bar": "missed, with a mean error in a change of 0.70 eV, against a bar of 0.35 and 1.42 for predicting no change", "least_change_taken_as_resolved": "0.95 eV"}}}, "known_limit": "Our DFT code often warns that a k-mesh, which is shifted off Γ, lacks the crystal's symmetry. For 107 bulk crystals with that warning, the HSE06 gaps were within 0.1 eV of VASP's. Its effect on the slabs is untested.", "warnings": ["Nothing tests how far the two crystals would react in time, or whether this interface could be grown. Other faces, endings or oxygen contents can give very different values."], "caution": "Some of these results are doubtful; see the notes after them.", "substrate": {"formula": "SrTiO3", "space_group": "Pm-3m", "lattice_lengths_A": [3.902, 3.902, 3.902], "face": "(110)", "cells_in_the_ending": 1, "outer_planes_before_relaxing": "O, SrTiO at 1.4 Å, O₂ at 2.8 Å (the cut goes through a plane of O₂, and leaves it partly filled, with O)", "on_the_relaxed_bare_face": "each element's outermost atom lies at a depth of 0.0 Å for O, 1.0 Å for Ti and 1.0 Å for Sr", "hse06_gap_eV": 3.34, "r2scan_rvv10_gap_without_spin_orbit_coupling_eV": 2.27, "spin_orbit_coupling_included": true, "bare_ionisation_energy_eV": 7.16, "bare_electron_affinity_eV": 3.83}, "film": {"formula": "CsO", "space_group": "Immm", "lattice_lengths_A": [4.281, 6.384, 7.485], "face": "(011)", "cells_in_the_ending": 1, "outer_planes_before_relaxing": "Cs, O at 0.6 Å, O at 1.8 Å, Cs at 2.4 Å", "on_the_relaxed_bare_face": "each element's outermost atom lies at a depth of 0.0 Å for Cs and 0.7 Å for O", "note": "The lattice lengths are the unstrained crystal's, and the bare levels the strained film's.", "hse06_gap_eV": 3.23, "r2scan_rvv10_gap_without_spin_orbit_coupling_eV": 2.08, "spin_orbit_coupling_included": true, "bare_ionisation_energy_eV": 2.49, "bare_electron_affinity_eV": -0.73}, "fit": "3 cells of CsO(011) on 3 of SrTiO₃(110), with [11-1] along [1-10], in 64.6 Å² and 153 atoms; the film is strained by +3.2% and −0.9% in the plane and −1.1% along its normal", "values": {"valence_offset_eV": 2.51, "conduction_offset_eV": 2.41, "work_of_separation_J_per_m2": 0.34, "shortest_distance_across_A": 3.12, "interface_dipole_eV": -2.16, "alignment": "staggered (type II), with the lower conduction edge in SrTiO₃ and the higher valence edge in CsO"}, "standard_errors": {"valence_offset_eV": 0.2, "conduction_offset_eV": 0.2, "interface_dipole_eV": 0.2}, "definitions": {"valence_offset_eV": "The film's valence edge less the substrate's.", "conduction_offset_eV": "The film's conduction edge less the substrate's.", "work_of_separation_J_per_m2": "The energy to part the interface into two relaxed slabs, with the film still strained.", "shortest_distance_across_A": "The shortest distance between an atom of the substrate and one of the film.", "interface_dipole_eV": "How far joining raises the film's levels against the substrate's, from where a common vacuum level puts them.", "standard_errors": "Rough allowances for tied endings, a field in a slab, charge in r²SCAN's bands or a semimetal's gap on the k-mesh. They aren't statistical, and leave out the method's own error."}, "search": ["the learned potential PET-MAD, with D3's dispersion, relaxed 32 placings, and has a work of separation of 0.51 J/m² for this one", "SrTiO₃ ends, before relaxing and in one cell of its face, in O, SrTiO at 1.4 Å, O₂ at 2.8 Å (the cut goes through a plane of O₂, and leaves it partly filled, with O)", "CsO ends, before relaxing and in one cell of its face, in Cs, O at 0.6 Å, O at 1.8 Å, Cs at 2.4 Å"], "other_endings": [], "bonding": "shortest distance across 3.12 Å (Cs–O, the film's atom first); contacts within 1.17 times their covalent radii and 0.7 Å of both atoms' shortest: Cs–O 7.7 per nm² at 3.12–3.49 Å, Cs–Sr 1.5 per nm² at 3.88 Å, Cs–Ti 1.5 per nm² at 3.97 Å", "structure": {"cell_A": [[0.0, 5.518, 0.0], [-11.706, 0.0, 0.0], [0.0, 0.0, 51.84]], "symbols": "O Sr Ti O O O Sr Ti O O O Sr Ti O O O Sr Ti O O O Sr Ti O O O Sr Ti O O O Sr Ti O O O Sr Ti O O O Sr Ti O O O Sr Ti O O O Sr Ti O O O Sr Ti O O O Sr Ti O O O Sr Ti O O O Sr Ti O O O Sr Ti O O O Sr Ti O O O Sr Ti O O O Sr Ti O O O Sr Ti O O O Sr Ti O O Cs O O Cs Cs O O Cs Cs O O Cs Cs O O Cs Cs O O Cs Cs O O Cs Cs O O Cs Cs O O Cs Cs O O Cs Cs O O Cs Cs O O Cs Cs O O Cs", "substrate_atoms": 105, "positions_from_the_learned_potential_A": [[-5.85, 4.44, 6.78], [-7.8, 0.07, 7.86], [-5.85, 3.03, 7.81], [-7.8, 2.6, 7.69], [-5.85, 1.2, 9.1], [-5.85, 3.96, 9.36], [-7.8, 2.79, 10.63], [-5.85, 0.07, 10.59], [-7.8, 5.5, 10.59], [-5.85, 4.14, 11.98], [-5.85, 1.38, 11.98], [-7.8, 0.0, 13.36], [-5.85, 2.76, 13.36], [-7.8, 2.76, 13.36], [-5.85, 1.38, 14.74], [-5.85, 4.14, 14.74], [-7.8, 2.76, 16.12], [-5.85, 0.0, 16.12], [-7.8, 0.0, 16.12], [-5.85, 4.14, 17.5], [-5.85, 1.38, 17.5], [-7.8, 0.0, 18.88], [-5.85, 2.76, 18.88], [-7.8, 2.76, 18.88], [-5.85, 1.4, 20.35], [-5.85, 4.16, 20.23], [-7.81, 2.77, 21.58], [-5.85, 0.03, 21.64], [-7.8, 5.45, 21.68], [-5.84, 3.89, 22.88], [-5.85, 1.13, 23.21], [-7.81, 5.5, 24.3], [-5.86, 2.91, 24.39], [-7.81, 2.52, 24.56], [-5.86, 4.28, 25.52], [-1.95, 4.44, 6.78], [-3.9, 0.07, 7.86], [-1.95, 3.03, 7.81], [-3.9, 2.6, 7.69], [-1.95, 1.2, 9.1], [-1.95, 3.96, 9.36], [-3.9, 2.79, 10.63], [-1.95, 0.07, 10.59], [-3.9, 5.5, 10.59], [-1.95, 4.14, 11.98], [-1.95, 1.38, 11.98], [-3.9, 0.0, 13.36], [-1.95, 2.76, 13.36], [-3.9, 2.76, 13.36], [-1.95, 1.38, 14.74], [-1.95, 4.14, 14.74], [-3.9, 2.76, 16.12], [-1.95, 0.0, 16.12], [-3.9, 0.0, 16.12], [-1.95, 4.14, 17.5], [-1.95, 1.38, 17.5], [-3.9, 0.0, 18.88], [-1.95, 2.76, 18.88], [-3.9, 2.76, 18.88], [-1.95, 1.4, 20.35], [-1.95, 4.15, 20.23], [-3.9, 2.77, 21.57], [-1.96, 0.03, 21.65], [-3.9, 5.45, 21.68], [-1.94, 3.89, 22.89], [-1.95, 1.13, 23.2], [-3.91, 5.49, 24.36], [-1.94, 2.92, 24.41], [-3.9, 2.5, 24.61], [-1.96, 4.31, 25.51], [-9.75, 4.44, 6.78], [-11.7, 0.07, 7.86], [-9.75, 3.03, 7.81], [-11.7, 2.6, 7.69], [-9.75, 1.2, 9.1], [-9.76, 3.96, 9.36], [-11.7, 2.79, 10.63], [-9.75, 0.07, 10.59], [-11.71, 5.5, 10.59], [-9.76, 4.14, 11.98], [-9.76, 1.38, 11.98], [0.0, 0.0, 13.36], [-9.76, 2.76, 13.36], [0.0, 2.76, 13.36], [-9.76, 1.38, 14.74], [-9.76, 4.14, 14.74], [0.0, 2.76, 16.12], [-9.76, 0.0, 16.12], [0.0, 0.0, 16.12], [-9.76, 4.14, 17.5], [-9.76, 1.38, 17.5], [0.0, 0.0, 18.88], [-9.76, 2.76, 18.88], [0.0, 2.76, 18.88], [-9.75, 1.39, 20.34], [-9.75, 4.15, 20.24], [-11.7, 2.76, 21.57], [-9.76, 0.03, 21.64], [-0.0, 5.46, 21.67], [-9.77, 3.9, 22.9], [-9.76, 1.14, 23.19], [-0.0, 5.48, 24.31], [-9.75, 2.94, 24.43], [-11.71, 2.5, 24.61], [-9.75, 4.33, 25.52], [-7.74, 4.77, 45.06], [-6.55, 2.18, 44.36], [-10.02, 4.92, 43.24], [-8.86, 2.25, 42.62], [-9.9, 5.06, 40.18], [-8.72, 2.39, 39.57], [-8.33, 3.27, 38.41], [-7.15, 0.6, 37.8], [-8.25, 3.41, 35.37], [-7.08, 0.75, 34.76], [-6.68, 1.63, 33.61], [-9.41, 0.79, 33.0], [-6.52, 1.75, 30.48], [-9.31, 0.86, 29.99], [-8.88, 1.73, 28.86], [-7.66, 4.61, 28.05], [-11.65, 1.09, 45.06], [-10.45, 4.02, 44.36], [-2.22, 1.24, 43.24], [-1.06, 4.09, 42.62], [-2.09, 1.38, 40.18], [-0.92, 4.23, 39.57], [-0.52, 5.11, 38.41], [-11.06, 2.44, 37.8], [-0.45, 5.25, 35.37], [-10.98, 2.59, 34.76], [-10.58, 3.47, 33.61], [-1.61, 2.63, 33.0], [-10.41, 3.57, 30.51], [-1.47, 2.69, 30.03], [-1.04, 3.58, 28.93], [-11.55, 1.03, 28.04], [-3.84, 2.93, 45.06], [-2.65, 0.34, 44.36], [-6.12, 3.08, 43.24], [-4.96, 0.41, 42.62], [-5.99, 3.22, 40.18], [-4.82, 0.55, 39.57], [-4.42, 1.43, 38.41], [-3.25, 4.28, 37.8], [-4.35, 1.57, 35.37], [-3.18, 4.43, 34.76], [-2.78, 5.31, 33.61], [-5.51, 4.47, 33.0], [-2.6, 5.43, 30.51], [-5.36, 4.59, 30.02], [-4.96, 5.49, 28.91], [-3.73, 3.02, 27.95]], "relaxed_positions_A": [[-5.85, 4.44, 6.78], [-7.8, 0.07, 7.86], [-5.85, 3.03, 7.81], [-7.8, 2.6, 7.69], [-5.85, 1.2, 9.1], [-5.85, 3.96, 9.36], [-7.8, 2.79, 10.63], [-5.85, 0.07, 10.59], [-7.8, 5.5, 10.59], [-5.85, 4.14, 11.98], [-5.85, 1.38, 11.98], [-7.8, 0.0, 13.36], [-5.85, 2.76, 13.36], [-7.8, 2.76, 13.36], [-5.85, 1.38, 14.74], [-5.85, 4.14, 14.74], [-7.8, 2.76, 16.12], [-5.85, 0.0, 16.12], [-7.8, 0.0, 16.12], [-5.85, 4.14, 17.5], [-5.85, 1.38, 17.5], [-7.8, 0.0, 18.88], [-5.85, 2.76, 18.88], [-7.8, 2.76, 18.88], [-5.85, 1.4, 20.34], [-5.85, 4.16, 20.23], [-7.81, 2.75, 21.59], [-5.85, 0.03, 21.64], [-7.8, 5.45, 21.67], [-5.84, 3.9, 22.88], [-5.85, 1.13, 23.2], [-7.81, 5.51, 24.31], [-5.86, 2.92, 24.4], [-7.81, 2.53, 24.54], [-5.86, 4.29, 25.5], [-1.95, 4.44, 6.78], [-3.9, 0.07, 7.86], [-1.95, 3.03, 7.81], [-3.9, 2.6, 7.69], [-1.95, 1.2, 9.1], [-1.95, 3.96, 9.36], [-3.9, 2.79, 10.63], [-1.95, 0.07, 10.59], [-3.9, 5.5, 10.59], [-1.95, 4.14, 11.98], [-1.95, 1.38, 11.98], [-3.9, 0.0, 13.36], [-1.95, 2.76, 13.36], [-3.9, 2.76, 13.36], [-1.95, 1.38, 14.74], [-1.95, 4.14, 14.74], [-3.9, 2.76, 16.12], [-1.95, 0.0, 16.12], [-3.9, 0.0, 16.12], [-1.95, 4.14, 17.5], [-1.95, 1.38, 17.5], [-3.9, 0.0, 18.88], [-1.95, 2.76, 18.88], [-3.9, 2.76, 18.88], [-1.95, 1.4, 20.34], [-1.95, 4.15, 20.23], [-3.9, 2.75, 21.58], [-1.95, 0.03, 21.64], [-3.9, 5.46, 21.67], [-1.94, 3.89, 22.88], [-1.95, 1.13, 23.19], [-3.91, 5.49, 24.36], [-1.94, 2.93, 24.41], [-3.9, 2.51, 24.59], [-1.96, 4.32, 25.49], [-9.75, 4.44, 6.78], [-11.7, 0.07, 7.86], [-9.75, 3.03, 7.81], [-11.7, 2.6, 7.69], [-9.75, 1.2, 9.1], [-9.76, 3.96, 9.36], [-11.7, 2.79, 10.63], [-9.75, 0.07, 10.59], [-11.71, 5.5, 10.59], [-9.76, 4.14, 11.98], [-9.76, 1.38, 11.98], [0.0, 0.0, 13.36], [-9.76, 2.76, 13.36], [0.0, 2.76, 13.36], [-9.76, 1.38, 14.74], [-9.76, 4.14, 14.74], [0.0, 2.76, 16.12], [-9.76, 0.0, 16.12], [0.0, 0.0, 16.12], [-9.76, 4.14, 17.5], [-9.76, 1.38, 17.5], [0.0, 0.0, 18.88], [-9.76, 2.76, 18.88], [0.0, 2.76, 18.88], [-9.75, 1.39, 20.33], [-9.75, 4.14, 20.23], [-11.7, 2.75, 21.58], [-9.76, 0.03, 21.64], [-0.0, 5.46, 21.66], [-9.77, 3.91, 22.9], [-9.76, 1.15, 23.18], [-0.0, 5.48, 24.31], [-9.76, 2.94, 24.43], [-11.71, 2.5, 24.59], [-9.75, 4.34, 25.5], [-7.73, 4.76, 45.01], [-6.54, 2.16, 44.31], [-10.02, 4.91, 43.19], [-8.85, 2.24, 42.57], [-9.89, 5.05, 40.13], [-8.72, 2.38, 39.52], [-8.32, 3.26, 38.36], [-7.15, 0.59, 37.75], [-8.24, 3.4, 35.32], [-7.07, 0.74, 34.71], [-6.67, 1.61, 33.56], [-9.4, 0.78, 32.95], [-6.52, 1.74, 30.47], [-9.3, 0.85, 29.89], [-8.87, 1.75, 28.81], [-7.67, 4.57, 28.04], [-11.64, 1.08, 45.01], [-10.44, 4.0, 44.31], [-2.21, 1.23, 43.19], [-1.05, 4.08, 42.57], [-2.08, 1.37, 40.13], [-0.91, 4.22, 39.52], [-0.51, 5.1, 38.36], [-11.05, 2.43, 37.75], [-0.44, 5.24, 35.32], [-10.97, 2.57, 34.71], [-10.58, 3.45, 33.56], [-1.6, 2.62, 32.95], [-10.4, 3.56, 30.5], [-1.45, 2.69, 29.96], [-1.03, 3.6, 28.89], [-11.56, 1.0, 28.04], [-3.83, 2.92, 45.01], [-2.64, 0.32, 44.31], [-6.11, 3.07, 43.19], [-4.95, 0.4, 42.57], [-5.98, 3.21, 40.13], [-4.81, 0.54, 39.52], [-4.41, 1.42, 38.36], [-3.24, 4.27, 37.75], [-4.34, 1.56, 35.32], [-3.17, 4.41, 34.71], [-2.77, 5.29, 33.56], [-5.5, 4.46, 32.95], [-2.6, 5.43, 30.52], [-5.35, 4.6, 29.93], [-4.94, 5.53, 28.86], [-3.74, 3.01, 27.95]], "largest_force_eV_per_A": 0.02}, "notes_on_the_results": {"warnings": ["The slab of SrTiO₃ carries a field, by which its levels are put 0.17 eV lower at the interface than in its middle. The values are less sure for that.", "SrTiO₃'s bare levels, and so the dipole, are those of its partly filled plane, and may be far from a real surface's. So may the line-up, where the crystals hardly bond.", "In r²SCAN's narrower gaps the two crystals' bands overlap, so charge that passes between them may make the offsets too small."]}, "run_times": ["structure search with the learned potential PET-MAD and D3 (153 atoms): 320 s on 16 vCPUs (Intel Xeon).", "r²SCAN+rVV10 potentials and edges of a bulk crystal in our DFT code, 2 runs (4 to 5 atoms): 4 to 12 s each on 16 vCPUs (AMD EPYC).", "HSE06 band edges of a bulk crystal in our DFT code, 2 runs (4 to 5 atoms): 5 to 8 s each on 16 vCPUs (AMD EPYC, Intel Xeon).", "r²SCAN+rVV10 relaxation of a slab in our DFT code, 3 runs (48 to 153 atoms): 62 to 527 s each on 16 vCPUs (AMD EPYC).", "r²SCAN+rVV10 single point of a slab in our DFT code, 3 runs (48 to 153 atoms): 23 to 166 s each on 16 vCPUs (AMD EPYC)."]}